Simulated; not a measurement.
{"material": "P-3m1 Ag₂F(10-10) on F-43m GaP(110)", "family": "metals on semiconductors and insulators", "design": {"substrate": "GaP", "film": "Ag2F", "fit": 1}, "method": "One abrupt interface between two stoichiometric slabs in vacuum, at 0 K, with the film strained to the substrate. Indices are on the axes of each space group's standard setting. Each crystal was relaxed beforehand in r²SCAN+rVV10 in VASP. The learned potential PET-MAD ranked its faces and endings, and with D3 chose the arrangement, and but for magnetic metals and some other magnets set the film's thinning and inner displacements and each slab's far face, which DFT holds as they are. r²SCAN+rVV10 in our DFT code (PAW, 480 eV, dipole correction) relaxed up to 6 Å on each side of the interface, and the same atoms of each slab alone, for up to three pairs of endings. The values are those of the pair with the highest work of separation less the cost of its two cuts, which is the potential's less what the bare slabs gain in DFT. Band edges are those of the unstrained bulk crystals in HSE06, plus any spin–orbit shift from r²SCAN in VASP, lined up by the atoms' potentials in each slab's middle, and followed to the interface along any field there.", "check_against_measurements": {"summary": "The barriers were compared with published measurements on 249 pairs, whatever face was measured and with a pair's two barriers related by its measured gap, and were 0.45 eV off for electrons and 0.53 for holes (root mean square), with the largest misses on wide gaps. Their differences between two substrates under one metal beat predicting none, though for electrons only narrowly without the gaps of over 5 eV, but those between two metals on one substrate didn't: they were 0.44 eV off against 0.38, though 70% of those measured at 0.2 eV or more had the right sign. The works were compared with those of 62 pairs, mostly from liquid drops on ceramics or glass and then raised by 28% (the median by which the solid metals' calculated surface energies exceed their liquids' measured surface tensions), and were 0.76 J/m² too high on average, most of all on nitrides, SiC and diamond, and their differences were worse than predicting none (1.04 against 0.54 J/m²). The dipole is unchecked. Where two metals' barriers were calculated to differ by 0.65 eV or more, the measured difference was typically a third of that, so a ranking of metals is the calculation's, and may not hold in real contacts. The 25 electron barriers that were calculated at 0.6 eV or less, with 1.5 eV or more for holes, were 0.5 eV too low on average. About a fifth of the library was added after this comparison: most of its magnets, ordered alloys and semimetals, every crystal of over 24 atoms, and those with Pr, Nd or a noble gas. Eleven electron barriers with those metals, seven of them Cr's, were then 0.77 eV off, or 0.43 without Cr on BN, which was 2.2 eV too low. Three more were stopped unfinished.", "properties": {"electron barrier": {"bar": "missed, with an error in a change of substrate of 0.63 eV, against a bar of 0.40 and 1.31 for predicting no change", "least_change_taken_as_resolved": "0.65 eV"}, "hole barrier": {"bar": "missed, with an error in a change of substrate of 0.80 eV, against a bar of 0.40 and 1.71 for predicting no change", "least_change_taken_as_resolved": "0.8 eV"}}, "failed": {"a barrier's change between two metals on one substrate": "an error of 0.44 eV, against a bar of 0.40 and 0.38 for predicting no change", "work of separation": "an error in a change of 1.04 J/m², against a bar of 0.45 and 0.54 for predicting no change"}}, "known_limit": "Against measurements of liquid metals on crystals with a gap, this method's works of separation did worse than predicting no change. They are those of ideal, clean faces, and can be many times the measured ones, above all on diamond, SiC and nitrides. Our DFT code often warns that a k-mesh, which is shifted off Γ, lacks the crystal's symmetry. For 107 bulk crystals with that warning, the HSE06 gaps were within 0.1 eV of VASP's. Its effect on the slabs is untested.", "warnings": ["Nothing tests how far the two crystals would react in time, or whether this interface could be grown. Other faces, endings or oxygen contents can give very different values."], "caution": "Some of these results are doubtful; see the notes after them.", "substrate": {"formula": "GaP", "space_group": "F-43m", "lattice_lengths_A": [5.434, 5.434, 5.434], "face": "(110)", "cells_in_the_ending": 1, "outer_planes_before_relaxing": "GaP, GaP at 1.9 Å", "on_the_relaxed_bare_face": "each element's outermost atom lies at a depth of 0.0 Å for P and 0.6 Å for Ga", "hse06_gap_eV": 2.21, "r2scan_rvv10_gap_without_spin_orbit_coupling_eV": 1.79, "spin_orbit_coupling_included": true, "bare_ionisation_energy_eV": 5.75, "bare_electron_affinity_eV": 3.53}, "film": {"formula": "Ag2F", "space_group": "P-3m1", "lattice_lengths_A": [2.97, 2.97, 5.714], "face": "(10-10)", "cells_in_the_ending": 1, "outer_planes_before_relaxing": "Ag, F at 0.9 Å, Ag at 1.7 Å, Ag at 2.6 Å", "on_the_relaxed_bare_face": "each element's outermost atom lies at a depth of 0.0 Å for F and 0.3 Å for Ag", "note": "The lattice lengths are the unstrained crystal's, and the bare levels the strained film's.", "bare_work_function_eV": 5.14}, "fit": "4 cells of Ag₂F(10-10) on 3 of GaP(110), with [0001] along [001], in 62.6 Å² and 120 atoms; the film is strained by −3.0% and −4.9% in the plane and +6.5% along its normal", "values": {"electron_barrier_eV": 1.81, "hole_barrier_eV": 0.4, "work_of_separation_J_per_m2": 1.75, "shortest_distance_across_A": 1.87, "interface_dipole_eV": -0.2}, "standard_errors": {}, "definitions": {"electron_barrier_eV": "The substrate's conduction edge less the Fermi level.", "hole_barrier_eV": "The Fermi level less the substrate's valence edge.", "work_of_separation_J_per_m2": "The energy to part the interface into two relaxed slabs, with the film still strained.", "shortest_distance_across_A": "The shortest distance between an atom of the substrate and one of the film.", "interface_dipole_eV": "How far joining raises the film's levels against the substrate's, from where a common vacuum level puts them."}, "search": ["the learned potential PET-MAD, with D3's dispersion, relaxed 32 placings, and has a work of separation of 1.73 J/m² for this one", "GaP ends, before relaxing and in one cell of its face, in GaP, GaP at 1.9 Å", "Ag₂F ends, before relaxing and in one cell of its face, in Ag, F at 0.9 Å, Ag at 1.7 Å, Ag at 2.6 Å"], "other_endings": [], "bonding": "shortest distance across 1.87 Å (F–Ga, the film's atom first); contacts within 1.17 times their covalent radii and 0.7 Å of both atoms' shortest: F–Ga 4.8 per nm² at 1.87–1.89 Å, Ag–P 6.4 per nm² at 2.46–2.57 Å", "structure": {"cell_A": [[0.0, 5.434, 0.0], [-11.528, 0.0, 0.0], [0.0, 0.0, 46.08]], "symbols": "Ga P Ga P Ga P Ga P Ga P Ga P Ga P Ga P Ga P Ga P Ga P Ga P Ga P Ga P Ga P Ga P Ga P Ga P Ga P Ga P Ga P Ga P Ga P Ga P Ga P Ga P Ga P Ga P Ga P Ga P Ag F Ag Ag F Ag Ag F Ag Ag F Ag Ag F Ag Ag F Ag Ag F Ag Ag F Ag Ag F Ag Ag F Ag Ag F Ag Ag F Ag Ag F Ag Ag F Ag Ag F Ag Ag F Ag Ag F Ag Ag F Ag Ag F Ag Ag F Ag", "substrate_atoms": 60, "positions_from_the_learned_potential_A": [[-5.77, 2.34, 7.61], [-7.69, 1.2, 7.0], [-7.69, 0.0, 9.05], [-5.77, 4.08, 9.14], [-5.76, 2.7, 11.07], [-7.69, 1.34, 11.03], [-7.69, 0.0, 12.97], [-5.76, 4.08, 12.97], [-5.76, 2.72, 14.89], [-7.69, 1.36, 14.89], [-7.69, 0.0, 16.81], [-5.76, 4.08, 16.81], [-5.76, 2.72, 18.73], [-7.69, 1.36, 18.73], [-7.68, 5.42, 20.63], [-5.76, 4.07, 20.65], [-5.77, 2.69, 22.57], [-7.68, 1.34, 22.53], [-7.68, 5.29, 24.33], [-5.77, 3.97, 24.5], [-1.93, 2.34, 7.61], [-3.85, 1.2, 7.0], [-3.84, 0.0, 9.05], [-1.92, 4.08, 9.14], [-1.92, 2.7, 11.07], [-3.84, 1.34, 11.03], [-3.84, 0.0, 12.97], [-1.92, 4.08, 12.97], [-1.92, 2.72, 14.89], [-3.84, 1.36, 14.89], [-3.84, 0.0, 16.81], [-1.92, 4.08, 16.81], [-1.92, 2.72, 18.73], [-3.84, 1.36, 18.73], [-3.83, 5.43, 20.64], [-1.92, 4.06, 20.67], [-1.92, 2.75, 22.64], [-3.83, 1.37, 22.54], [-3.9, 5.35, 24.36], [-1.92, 4.06, 24.61], [-9.61, 2.34, 7.61], [-0.01, 1.2, 7.0], [-0.0, 0.0, 9.05], [-9.61, 4.08, 9.14], [-9.61, 2.7, 11.07], [-0.0, 1.34, 11.03], [0.0, 0.0, 12.97], [-9.61, 4.08, 12.97], [-9.61, 2.72, 14.89], [0.0, 1.36, 14.89], [0.0, 0.0, 16.81], [-9.61, 4.08, 16.81], [-9.61, 2.72, 18.73], [0.0, 1.36, 18.73], [-0.01, 5.43, 20.64], [-9.61, 4.07, 20.64], [-9.6, 2.69, 22.56], [-0.01, 1.37, 22.54], [-11.47, 5.35, 24.36], [-9.6, 3.97, 24.5], [-6.24, 0.07, 38.73], [-7.68, 1.82, 39.08], [-6.24, 3.06, 37.69], [-4.8, 4.99, 36.32], [-6.24, 1.42, 35.81], [-7.68, 2.86, 34.63], [-6.24, 5.03, 33.73], [-7.68, 1.26, 32.83], [-6.24, 2.96, 31.88], [-4.81, 5.1, 30.96], [-6.23, 1.36, 30.1], [-7.69, 2.98, 29.02], [-6.3, 5.27, 28.13], [-4.17, 0.97, 25.87], [-6.23, 2.9, 26.65], [-9.12, 0.07, 38.73], [-10.56, 1.82, 39.08], [-9.13, 3.06, 37.69], [-7.68, 4.99, 36.32], [-9.12, 1.42, 35.81], [-10.56, 2.86, 34.63], [-9.12, 5.03, 33.73], [-10.56, 1.26, 32.83], [-9.12, 2.97, 31.88], [-7.69, 5.07, 30.91], [-9.14, 1.37, 30.1], [-10.56, 3.05, 29.05], [-9.1, 5.28, 28.13], [-7.68, 0.88, 25.91], [-9.13, 2.91, 26.65], [-0.48, 0.07, 38.73], [-1.91, 1.82, 39.08], [-0.48, 3.06, 37.69], [-10.56, 4.99, 36.32], [-0.47, 1.42, 35.81], [-1.92, 2.86, 34.63], [-0.47, 5.03, 33.73], [-1.91, 1.26, 32.83], [-0.48, 2.98, 31.88], [-10.57, 5.1, 30.95], [-0.45, 1.4, 30.09], [-1.93, 3.11, 29.12], [-0.38, 5.27, 28.22], [-11.19, 0.97, 25.87], [-0.45, 3.13, 26.52], [-3.36, 0.07, 38.73], [-4.79, 1.82, 39.08], [-3.36, 3.06, 37.69], [-1.92, 4.99, 36.32], [-3.36, 1.42, 35.81], [-4.8, 2.86, 34.63], [-3.36, 5.03, 33.73], [-4.8, 1.26, 32.83], [-3.36, 2.98, 31.88], [-1.92, 5.14, 30.95], [-3.39, 1.4, 30.09], [-4.81, 3.05, 29.05], [-3.48, 5.28, 28.22], [-1.92, 1.33, 27.52], [-3.38, 3.14, 26.53]], "relaxed_positions_A": [[-5.77, 2.34, 7.61], [-7.69, 1.2, 7.0], [-7.69, 0.0, 9.05], [-5.77, 4.08, 9.14], [-5.76, 2.7, 11.07], [-7.69, 1.34, 11.03], [-7.69, 0.0, 12.97], [-5.76, 4.08, 12.97], [-5.76, 2.72, 14.89], [-7.69, 1.36, 14.89], [-7.69, 0.0, 16.81], [-5.76, 4.08, 16.81], [-5.76, 2.72, 18.73], [-7.69, 1.36, 18.73], [-7.68, 5.42, 20.64], [-5.76, 4.07, 20.65], [-5.77, 2.69, 22.57], [-7.68, 1.34, 22.55], [-7.68, 5.27, 24.34], [-5.76, 3.97, 24.52], [-1.93, 2.34, 7.61], [-3.85, 1.2, 7.0], [-3.84, 0.0, 9.05], [-1.92, 4.08, 9.14], [-1.92, 2.7, 11.07], [-3.84, 1.34, 11.03], [-3.84, 0.0, 12.97], [-1.92, 4.08, 12.97], [-1.92, 2.72, 14.89], [-3.84, 1.36, 14.89], [-3.84, 0.0, 16.81], [-1.92, 4.08, 16.81], [-1.92, 2.72, 18.73], [-3.84, 1.36, 18.73], [-3.83, 5.43, 20.65], [-1.92, 4.06, 20.67], [-1.92, 2.75, 22.65], [-3.83, 1.37, 22.56], [-3.9, 5.36, 24.39], [-1.92, 4.08, 24.62], [-9.61, 2.34, 7.61], [-0.01, 1.2, 7.0], [-0.0, 0.0, 9.05], [-9.61, 4.08, 9.14], [-9.61, 2.7, 11.07], [-0.0, 1.34, 11.03], [0.0, 0.0, 12.97], [-9.61, 4.08, 12.97], [-9.61, 2.72, 14.89], [0.0, 1.36, 14.89], [0.0, 0.0, 16.81], [-9.61, 4.08, 16.81], [-9.61, 2.72, 18.73], [0.0, 1.36, 18.73], [-0.01, 5.43, 20.65], [-9.61, 4.07, 20.65], [-9.6, 2.69, 22.57], [-0.01, 1.37, 22.56], [-11.47, 5.36, 24.39], [-9.61, 3.97, 24.52], [-6.25, 0.1, 38.71], [-7.68, 1.85, 39.06], [-6.25, 3.09, 37.67], [-4.81, 5.02, 36.31], [-6.24, 1.45, 35.8], [-7.69, 2.89, 34.61], [-6.24, 5.06, 33.71], [-7.68, 1.29, 32.82], [-6.25, 3.01, 31.91], [-4.8, 5.11, 30.9], [-6.2, 1.42, 30.18], [-7.69, 2.93, 28.99], [-6.3, 5.28, 28.07], [-4.17, 0.96, 25.92], [-6.23, 2.8, 26.63], [-9.13, 0.1, 38.71], [-10.56, 1.85, 39.06], [-9.13, 3.09, 37.67], [-7.69, 5.02, 36.31], [-9.13, 1.45, 35.8], [-10.57, 2.89, 34.61], [-9.13, 5.06, 33.71], [-10.57, 1.29, 32.82], [-9.12, 3.01, 31.91], [-7.69, 5.09, 30.8], [-9.17, 1.42, 30.18], [-10.55, 3.04, 29.03], [-9.07, 5.28, 28.07], [-7.68, 0.83, 25.94], [-9.14, 2.8, 26.63], [-0.48, 0.1, 38.71], [-1.92, 1.85, 39.06], [-0.49, 3.09, 37.67], [-10.57, 5.02, 36.31], [-0.48, 1.45, 35.8], [-1.92, 2.89, 34.61], [-0.48, 5.06, 33.71], [-1.92, 1.29, 32.82], [-0.48, 3.01, 31.89], [-10.57, 5.11, 30.9], [-0.48, 1.43, 30.12], [-1.92, 3.17, 29.09], [-0.33, 5.32, 28.21], [-11.2, 0.96, 25.92], [-0.46, 3.16, 26.52], [-3.36, 0.1, 38.71], [-4.8, 1.85, 39.06], [-3.37, 3.09, 37.67], [-1.92, 5.02, 36.31], [-3.36, 1.45, 35.8], [-4.81, 2.89, 34.61], [-3.36, 5.06, 33.71], [-4.8, 1.29, 32.82], [-3.36, 3.01, 31.89], [-1.92, 5.16, 30.94], [-3.36, 1.43, 30.12], [-4.82, 3.04, 29.03], [-3.51, 5.32, 28.21], [-1.92, 1.34, 27.55], [-3.38, 3.16, 26.52]], "largest_force_eV_per_A": 0.025}, "notes_on_the_results": {"warnings": ["The joined cell has rearranged, moving an atom of F in Ag₂F by 1.6 Å, and another search could end elsewhere."]}, "run_times": ["structure search with the learned potential PET-MAD and D3 (120 atoms): 173 s on 16 vCPUs (AMD EPYC).", "r²SCAN+rVV10 potentials and edges of a bulk crystal in our DFT code (2 atoms): 3 s on 16 vCPUs (AMD EPYC).", "HSE06 band edges of a bulk crystal in our DFT code (2 atoms): 8 s on 16 vCPUs (Intel Xeon).", "r²SCAN+rVV10 relaxation of a slab in our DFT code, 3 runs (60 to 120 atoms): 37 to 411 s each on 16 vCPUs (AMD EPYC, Intel Xeon).", "r²SCAN+rVV10 single point of a slab in our DFT code, 3 runs (60 to 120 atoms): 50 to 314 s each on 16 vCPUs (AMD EPYC)."]}